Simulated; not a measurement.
{"formula": "La4NiCu3", "space_group": "Pm", "property": "plasma frequency and Fermi velocity", "method": {"name": "r²SCAN", "program": "The DFT code and BoltzTraP2 26.3.1", "known_error": "In our tests on 28 metals, its plasma frequencies missed the measured ones by 13% in the median and were mostly too high, most of all in the magnets Fe and FeSn, at 1.7 and 2.6 times the measured."}, "notes": ["BoltzTraP2 interpolated the bands from 2153 irreducible k-points. The sums over the Fermi surface are at 300 K, without spin–orbit coupling. The plasma frequency is Drude's, unscreened. All electrons are taken to have one mean free path λ, which isn't calculated. Correlations that make electrons heavier are left out."], "values": {"plasma_frequency_eV": 3.0, "rms_fermi_velocity_1e5_m_per_s": 2.94, "resistivity_times_mean_free_path_1e-16_ohm_m2": 17.8, "lowest_plasma_frequency_eV": 2.85, "highest_plasma_frequency_eV": 3.25, "resistivity_times_mean_free_path_along_best_axis_1e-16_ohm_m2": 13.6, "resistivity_times_mean_free_path_along_worst_axis_1e-16_ohm_m2": 22.1}, "structure": {"cell": {"a": 5.608, "b": 4.573, "c": 7.531, "beta": 90.38}, "sites": [["La", "1a", 0, 0, 0], ["La", "1a", 0.2995, 0, 0.4857], ["La", "1b", 0.502, 0.5, 0.8588], ["La", "1b", 0.7839, 0.5, 0.3474], ["Ni", "1a", 0.4986, 0, 0.136], ["Cu", "1a", 0.8018, 0, 0.636], ["Cu", "1b", 0.2868, 0.5, 0.2067], ["Cu", "1b", 0.9997, 0.5, 0.7076]], "relaxed_in": "r²SCAN", "starting_structure": "a guess, made by putting other elements into another crystal's structure, and relaxing or resizing it with learned potentials"}, "ground_state": {"method": "r²SCAN", "program": "dft", "energy_above_hull_meV_per_atom": 8, "magnetic_order": "none"}, "notes_on_the_results": {"notes": ["The plasma frequency is 3.25 eV along b, 2.88 at 20° from [101] and 2.85 at 4° from [10−1], with a root mean square of 3.00. On their own k-mesh, these sums have 0.96 states per eV and atom at the Fermi level.", "The resistivity times λ is 13.6 × 10⁻¹⁶ Ω m² along b, 20.3 at 2° from a and 22.1 at 2° from the normal to the ab plane, with a harmonic mean of 17.8."]}, "run_times": {"this_property": ["r²SCAN single point with band energies, 8 runs (8 atoms, 240 k-points): from 15 s (bands at 108 k-points) to 60 s (bands at 1,077 k-points) on 16 vCPUs (AMD EPYC), summing to 5.0 min.", "BoltzTraP2, band interpolation and Boltzmann transport, 4 runs (8 atoms, 6 bands): from 2 s (108 irreducible k-points) to 26 s (2,153 irreducible k-points) on 4 vCPUs (AMD EPYC), summing to 38 s.", "Together these used 83 vCPU-minutes."]}}